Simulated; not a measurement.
{"series": "On ZnF₂(110), one Zn atom takes one PEt₃ after another", "what_changes": "their number", "about": "These values are gathered from the members' own records, and the series may have further members that aren't given here. A pair of members is compared in the methods that have both. The methods disagree on it if two put it in opposite orders, each by more than any stated margin, and it's otherwise too close to tell if one is within that margin. Signs are counted likewise. A percentage is null where the mean size is within the margin. Agreement between methods doesn't show that they're right.", "quantities": [{"quantity": "the energy of the whole removal from this site, in eV", "methods_and_checks": ["A model of a step in thermal atomic layer etching. Materials and reagents are varied systematically, so this pair needn't be a known or workable etch. Each value is the energy of its equation's right side less the left, so a large positive one is a very unfavourable step. What isn't in square brackets is a gas. Each gas is the one written molecule, though some would condense or form dimers, as those of Al and Ga do strongly. Plane-wave PAW DFT, with no zero-point terms. Learned potentials proposed the structures, r²SCAN+rVV10 converged them, and any other method is a single point on those. RPBE has no dispersion term, so can put a state that dispersion binds, as it does a large adsorbed molecule, far too high. This sort of step hasn't been checked against measurements on surfaces. With two or more ligands on the atom, one search alone can miss a far lower form. "], "members": [{"member": "1", "note": "[surface] + PEt₃ → [vacancy] + ZnF₂(PEt₃). In r²SCAN+rVV10 the vacancy can heal by 0.7 eV.", "r²SCAN+rVV10": 2.75, "HSE06-D3(BJ)": 2.36, "rev-vdW-DF2": 2.02, "RPBE": 1.0, "ωB97M-V": 2.71}, {"member": "2", "note": "[surface] + 2 PEt₃ → [vacancy] + ZnF₂(PEt₃)₂. In r²SCAN+rVV10 the vacancy can heal by 0.7 eV.", "r²SCAN+rVV10": 1.63, "HSE06-D3(BJ)": 1.32, "rev-vdW-DF2": 1.08, "RPBE": 0.62, "ωB97M-V": 1.7}], "agreement": {"margin": 0.03, "all methods but RPBE": {"on_each_member's_sign": {"agree": 2, "disagree": 0}, "on_each_pair's_order": {"agree": 1, "disagree": 0}}, "all methods": {"on_each_member's_sign": {"agree": 2, "disagree": 0}, "on_each_pair's_order": {"agree": 1, "disagree": 0}}, "HSE06-D3(BJ) against r²SCAN+rVV10": {"on_each_member's_sign": {"agree": 2, "disagree": 0}, "on_each_pair's_order": {"agree": 1, "disagree": 0}, "mean_difference": -0.35, "mean_absolute_difference_as_percent_of_the_mean_size": 16.0, "mean_absolute_difference_in_changes_between_members_as_percent_of_their_mean_size": 7.1}, "rev-vdW-DF2 against r²SCAN+rVV10": {"on_each_member's_sign": {"agree": 2, "disagree": 0}, "on_each_pair's_order": {"agree": 1, "disagree": 0}, "mean_difference": -0.64, "mean_absolute_difference_as_percent_of_the_mean_size": 29.2, "mean_absolute_difference_in_changes_between_members_as_percent_of_their_mean_size": 16.1}, "ωB97M-V against r²SCAN+rVV10": {"on_each_member's_sign": {"agree": 2, "disagree": 0}, "on_each_pair's_order": {"agree": 1, "disagree": 0}, "mean_difference": 0.015, "mean_absolute_difference_as_percent_of_the_mean_size": 2.5, "mean_absolute_difference_in_changes_between_members_as_percent_of_their_mean_size": 9.8}, "RPBE against r²SCAN+rVV10": {"on_each_member's_sign": {"agree": 2, "disagree": 0}, "on_each_pair's_order": {"agree": 1, "disagree": 0}, "mean_difference": -1.38, "mean_absolute_difference_as_percent_of_the_mean_size": 63.0, "mean_absolute_difference_in_changes_between_members_as_percent_of_their_mean_size": 66.1}}}, {"quantity": "the energy of the whole removal from the bulk crystal, in eV", "methods_and_checks": ["A model of a step in thermal atomic layer etching. Materials and reagents are varied systematically, so this pair needn't be a known or workable etch. Each value is the energy of its equation's right side less the left, so a large positive one is a very unfavourable step. What isn't in square brackets is a gas. Each gas is the one written molecule, though some would condense or form dimers, as those of Al and Ga do strongly. Plane-wave PAW DFT, with no zero-point terms. Learned potentials proposed the structures, r²SCAN+rVV10 converged them, and any other method is a single point on those. RPBE has no dispersion term, so can put a state that dispersion binds, as it does a large adsorbed molecule, far too high. This sort of step hasn't been checked against measurements on surfaces. With two or more ligands on the atom, one search alone can miss a far lower form. "], "members": [{"member": "1", "note": "[Zn's share of the crystal] + PEt₃ → ZnF₂(PEt₃).", "r²SCAN+rVV10": 1.58, "HSE06-D3(BJ)": 1.35, "rev-vdW-DF2": 1.1, "RPBE": 0.45, "ωB97M-V": 1.59}, {"member": "2", "note": "[Zn's share of the crystal] + 2 PEt₃ → ZnF₂(PEt₃)₂.", "r²SCAN+rVV10": 0.45, "HSE06-D3(BJ)": 0.31, "rev-vdW-DF2": 0.15, "RPBE": 0.07, "ωB97M-V": 0.57}], "agreement": {"margin": 0.03, "all methods but RPBE": {"on_each_member's_sign": {"agree": 2, "disagree": 0}, "on_each_pair's_order": {"agree": 1, "disagree": 0}}, "all methods": {"on_each_member's_sign": {"agree": 2, "disagree": 0}, "on_each_pair's_order": {"agree": 1, "disagree": 0}}, "HSE06-D3(BJ) against r²SCAN+rVV10": {"on_each_member's_sign": {"agree": 2, "disagree": 0}, "on_each_pair's_order": {"agree": 1, "disagree": 0}, "mean_difference": -0.185, "mean_absolute_difference_as_percent_of_the_mean_size": 18.2, "mean_absolute_difference_in_changes_between_members_as_percent_of_their_mean_size": 8.0}, "rev-vdW-DF2 against r²SCAN+rVV10": {"on_each_member's_sign": {"agree": 2, "disagree": 0}, "on_each_pair's_order": {"agree": 1, "disagree": 0}, "mean_difference": -0.39, "mean_absolute_difference_as_percent_of_the_mean_size": 38.4, "mean_absolute_difference_in_changes_between_members_as_percent_of_their_mean_size": 15.9}, "ωB97M-V against r²SCAN+rVV10": {"on_each_member's_sign": {"agree": 2, "disagree": 0}, "on_each_pair's_order": {"agree": 1, "disagree": 0}, "mean_difference": 0.065, "mean_absolute_difference_as_percent_of_the_mean_size": 6.4, "mean_absolute_difference_in_changes_between_members_as_percent_of_their_mean_size": 9.7}, "RPBE against r²SCAN+rVV10": {"on_each_member's_sign": {"agree": 2, "disagree": 0}, "on_each_pair's_order": {"agree": 1, "disagree": 0}, "mean_difference": -0.755, "mean_absolute_difference_as_percent_of_the_mean_size": 74.4, "mean_absolute_difference_in_changes_between_members_as_percent_of_their_mean_size": 66.4}}}]}